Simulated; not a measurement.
{"formula": "Fr2K4Zn2O5", "space_group": "C2/m", "property": "effective masses", "method": {"name": "r²SCAN without spin–orbit coupling or phonons, as the bare bands' conductivity masses, averaged over each edge's carriers at 300 K", "program": "The DFT code and BoltzTraP2 26.3.1"}, "notes": ["A carrier's mass is the harmonic mean over directions.", "The distance to the next band is the least at one k-point, among the states within 0.1 eV of the edge.", "A density-of-states mass gives the effective density of states at 300 K, and can lie under the conductivity mass where a band isn't parabolic.", "Values are capped at 50 mₑ. A heavier mass is only rough, and the interpolation's noise can make it far too light.", "Coordinates of k are in the reciprocal axes of the conventional cell.", "The remaining notes are on the crystal's structure and ground state.", "Nearly all the compounds of Fr from which the hull is built are copies of like elements' compounds, so a missing competing phase is likelier than usual.", "The gap of an oxide of Zn, Cd, In or tetravalent Sn in r²SCAN is often half the real one."], "caution": "Some of these results are doubtful; see the notes after them.", "values": {"electron_mass_mₑ": 0.38, "electron_masses_by_direction_mₑ": {"at 4° from [10−1]": 0.33, "along b": 0.39, "at 4° from [101]": 0.45}, "electron_density_of_states_mass_mₑ": 0.38, "effective_density_of_conduction_states_at_300_K_per_cm3": 5.8e+18, "conduction_bottom_at": "Γ", "distance_to_the_next_conduction_band_eV": 1.92, "hole_mass_mₑ": 32, "hole_masses_by_direction_mₑ": {"at 7° from [10−1]": 16, "at 8° from [101]": "over 50", "along b": "over 50"}, "hole_density_of_states_mass_mₑ": 21, "effective_density_of_valence_states_at_300_K_per_cm3": 2.5e+21, "valence_top_at": "near k = (0.57, 0.06, −0.19)", "distance_to_the_next_valence_band_eV": 0.13}, "structure": {"cell": {"a": 7.025, "b": 11.461, "c": 6.927, "beta": 89.5}, "sites": [["Fr", "4i", 0.3261, 0, 0.2963], ["K", "4g", 0, 0.2315, 0], ["K", "4h", 0, 0.2254, 0.5], ["Zn", "4i", 0.199, 0, 0.806], ["O", "2a", 0, 0, 0], ["O", "8j", 0.2123, 0.3534, 0.2707]], "relaxed_in": "r²SCAN", "starting_structure": "a guess, made by putting other elements into another crystal's structure, with its cell estimated from like compounds, by learned potentials and a fit to DFT's volumes"}, "ground_state": {"method": "r²SCAN", "program": "dft", "energy_above_hull_meV_per_atom": 0, "magnetic_order": "none"}, "notes_on_the_results": {"notes": ["Holes, whose edge lies at a point near k = (0.57, 0.06, −0.19): 16.1 mₑ at 7° from [10−1], 64 at 8° from [101] and 66 along b, with a harmonic mean of 32.4. Their density-of-states mass, with all bands and valleys, is 21.3 mₑ. At the edge's own wavevector, the next band lies 0.23 eV lower. Among the states within 0.1 eV of the edge, that vertical distance falls to about 0.13 eV."], "on_the_method": {"known_error": "We have no test on bands as narrow as its holes', whose masses depend strongly on the functional, and whose real carriers often hop as small polarons, while in our tests the electrons' masses of 12 semiconductors were 8% off HSE06's."}}, "run_times": {"this_property": ["r²SCAN single point with band energies, 6 runs (13 atoms, 32 k-points): from 9 s (bands at 55 k-points) to 18 s (bands at 320 k-points) on 16 vCPUs, summing to 86 s.", "r²SCAN single point with band energies (13 atoms, 32 k-points, bands at 1 k-point): 25 s on 4 vCPUs (Intel Xeon).", "BoltzTraP2, band interpolation and Boltzmann transport (13 atoms, 4 bands, 422 irreducible k-points): 16 s on 4 vCPUs (AMD EPYC).", "Together these used 26 vCPU-minutes."]}}